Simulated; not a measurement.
{"series": "Core-level shifts of C in monoclinic ZrO₂", "what_changes": "its site, its partner and the charge", "about": "These values are gathered from the members' own records, and the series may have further members that aren't given here. A pair of members is compared in the methods that have both. The methods disagree on it if two put it in opposite orders, each by more than any stated margin, and it's otherwise too close to tell if one is within that margin. Signs are counted likewise. A percentage is null where the mean size is within the margin. Agreement between methods doesn't show that they're right.", "quantities": [{"quantity": "its C 1s shift, against the line of C_i(+4) in the same crystal, in eV", "methods_and_checks": ["Each is a ΔSCF shift in VASP, with a whole core hole, on r²SCAN's structure in a cell of 144 sites, and is positive for a higher binding energy. A small v is a vacancy. This method missed its lab check: r²SCAN's shifts of hosts' atoms were a mean 56% off those measured for the same bonds at surfaces, at interfaces and in films, mostly too large at charged defects and too small at neutral ones, and its shifts of guests were 89% off. That of Si–H in silicon had the wrong sign, and no metal's line was checked."], "members": [{"member": "Al_Zr–C_O(+1)", "note": "The C has 2 O at 1.44 to 1.49 Å, 1 Al at 1.92 Å and 1 Zr at 2.39 Å. The empty site of O is of kind 2 of 2, which has 3 Zr at 2.05 to 2.16 Å in the perfect crystal. With the hole in the reference the lowest empty level lies only 0.03 eV in r²SCAN and 0.03 eV in PBEsol above the highest filled one, at this k-point. So some charge may have fallen towards that hole, or another final state may lie close by, and this shift is less sure.", "r²SCAN": -7.31, "HSE06": -7.73, "PBEsol": -6.67}, {"member": "Al_Zr–C_O(+3)", "note": "The C has 2 O at 1.27 to 1.32 Å and 1 Al at 1.94 Å. The empty site of O is of kind 2 of 2, which has 3 Zr at 2.05 to 2.16 Å in the perfect crystal. With the hole the lowest empty level lies only 0.03 eV in r²SCAN and 0.02 eV in PBEsol above the highest filled one, at this k-point, and the far atoms feel only part of the charge that they do of a hole in the perfect crystal (71% in PBEsol). So some charge may have fallen towards that hole, or another final state may lie close by, and this shift is less sure. With the hole in the reference the lowest empty level lies only 0.03 eV in r²SCAN and 0.03 eV in PBEsol above the highest filled one, at this k-point. So some charge may have fallen towards that hole, or another final state may lie close by, and this shift is less sure.", "r²SCAN": -3.46, "HSE06": -3.51, "PBEsol": -3.23}, {"member": "C_O(-2)", "note": "The C has 4 Zr at 2.12 to 2.17 Å and 3 O at 2.64 to 2.73 Å. The site of O that holds C is of kind 1 of 2, which has 4 Zr at 2.15 to 2.27 Å in the perfect crystal. With the hole in the reference the lowest empty level lies only 0.03 eV in r²SCAN and 0.03 eV in PBEsol above the highest filled one, at this k-point. So some charge may have fallen towards that hole, or another final state may lie close by, and this shift is less sure.", "r²SCAN": -12.02, "HSE06": -12.5, "PBEsol": -11.09}, {"member": "C_O–C_O(+2), its first C", "note": "The C has 1 C at 1.25 Å and 3 Zr at 2.36 to 2.75 Å. The site of O that holds C is of kind 2 of 2, which has 3 Zr at 2.05 to 2.16 Å in the perfect crystal. The site of O that holds C is of kind 2 of 2, which has 3 Zr at 2.05 to 2.16 Å in the perfect crystal. With the hole in the reference the lowest empty level lies only 0.03 eV in r²SCAN and 0.03 eV in PBEsol above the highest filled one, at this k-point. So some charge may have fallen towards that hole, or another final state may lie close by, and this shift is less sure.", "r²SCAN": -7.93, "HSE06": -8.18, "PBEsol": -7.34}, {"member": "C_O–C_O(+2), its second C", "note": "The C has 1 C at 1.25 Å and 3 Zr at 2.38 to 2.72 Å. The site of O that holds C is of kind 2 of 2, which has 3 Zr at 2.05 to 2.16 Å in the perfect crystal. The site of O that holds C is of kind 2 of 2, which has 3 Zr at 2.05 to 2.16 Å in the perfect crystal. With the hole in the reference the lowest empty level lies only 0.03 eV in r²SCAN and 0.03 eV in PBEsol above the highest filled one, at this k-point. So some charge may have fallen towards that hole, or another final state may lie close by, and this shift is less sure.", "r²SCAN": -8.06, "HSE06": -8.31, "PBEsol": -7.46}, {"member": "C_O–C_O(-2), its first C", "note": "The C has 1 C at 1.52 Å and 4 Zr at 2.13 to 2.29 Å. The site of O that holds C is of kind 1 of 2, which has 4 Zr at 2.15 to 2.27 Å in the perfect crystal. The site of O that holds C is of kind 2 of 2, which has 3 Zr at 2.05 to 2.16 Å in the perfect crystal. With the hole in the reference the lowest empty level lies only 0.03 eV in r²SCAN and 0.03 eV in PBEsol above the highest filled one, at this k-point. So some charge may have fallen towards that hole, or another final state may lie close by, and this shift is less sure.", "r²SCAN": -10.51, "HSE06": -10.97, "PBEsol": -9.68}, {"member": "C_O–C_O(-2), its second C", "note": "The C has 1 C at 1.52 Å and 4 Zr at 2.14 to 2.73 Å. The site of O that holds C is of kind 1 of 2, which has 4 Zr at 2.15 to 2.27 Å in the perfect crystal. The site of O that holds C is of kind 2 of 2, which has 3 Zr at 2.05 to 2.16 Å in the perfect crystal. With the hole in the reference the lowest empty level lies only 0.03 eV in r²SCAN and 0.03 eV in PBEsol above the highest filled one, at this k-point. So some charge may have fallen towards that hole, or another final state may lie close by, and this shift is less sure.", "r²SCAN": -10.53, "HSE06": -10.98, "PBEsol": -9.68}, {"member": "C_O–C_O(0), its first C", "note": "The C has 1 C at 1.37 Å and 4 Zr at 2.16 to 2.52 Å. The site of O that holds C is of kind 1 of 2, which has 4 Zr at 2.15 to 2.27 Å in the perfect crystal. The site of O that holds C is of kind 2 of 2, which has 3 Zr at 2.05 to 2.16 Å in the perfect crystal. With the hole in the reference the lowest empty level lies only 0.03 eV in r²SCAN and 0.03 eV in PBEsol above the highest filled one, at this k-point. So some charge may have fallen towards that hole, or another final state may lie close by, and this shift is less sure.", "r²SCAN": -9.33, "HSE06": -9.74, "PBEsol": -8.57}, {"member": "C_O–C_O(0), its second C", "note": "The C has 1 C at 1.37 Å and 3 Zr at 2.19 to 2.42 Å. The site of O that holds C is of kind 1 of 2, which has 4 Zr at 2.15 to 2.27 Å in the perfect crystal. The site of O that holds C is of kind 2 of 2, which has 3 Zr at 2.05 to 2.16 Å in the perfect crystal. With the hole in the reference the lowest empty level lies only 0.03 eV in r²SCAN and 0.03 eV in PBEsol above the highest filled one, at this k-point. So some charge may have fallen towards that hole, or another final state may lie close by, and this shift is less sure.", "r²SCAN": -9.1, "HSE06": -9.46, "PBEsol": -8.39}, {"member": "C_O–Ca_Zr(-2)", "note": "The C has 1 O at 1.54 Å and 3 Zr at 2.18 to 2.38 Å. The empty site of O is of kind 2 of 2, which has 3 Zr at 2.05 to 2.16 Å in the perfect crystal. With the hole in the reference the lowest empty level lies only 0.03 eV in r²SCAN and 0.03 eV in PBEsol above the highest filled one, at this k-point. So some charge may have fallen towards that hole, or another final state may lie close by, and this shift is less sure.", "r²SCAN": -9.88, "HSE06": -10.3, "PBEsol": -9.07}, {"member": "C_O–Cl_O(+3)", "note": "The C has 2 O at 1.44 to 1.53 Å and 5 Zr at 2.44 to 2.83 Å. The empty site of O is of kind 2 of 2, which has 3 Zr at 2.05 to 2.16 Å in the perfect crystal. The site of O that holds Cl is of kind 2 of 2, which has 3 Zr at 2.05 to 2.16 Å in the perfect crystal. With the hole in the reference the lowest empty level lies only 0.03 eV in r²SCAN and 0.03 eV in PBEsol above the highest filled one, at this k-point. So some charge may have fallen towards that hole, or another final state may lie close by, and this shift is less sure.", "r²SCAN": -6.11, "HSE06": -6.44, "PBEsol": -5.42}, {"member": "C_O–Cl_O(-1)", "note": "The C has 4 Zr at 2.14 to 2.19 Å and 2 O at 2.72 to 2.76 Å. The site of O that holds C is of kind 1 of 2, which has 4 Zr at 2.15 to 2.27 Å in the perfect crystal. The site of O that holds Cl is of kind 2 of 2, which has 3 Zr at 2.05 to 2.16 Å in the perfect crystal. With the hole in the reference the lowest empty level lies only 0.03 eV in r²SCAN and 0.03 eV in PBEsol above the highest filled one, at this k-point. So some charge may have fallen towards that hole, or another final state may lie close by, and this shift is less sure.", "r²SCAN": -11.56, "HSE06": -12.01, "PBEsol": -10.66}, {"member": "C_O–F_O(-1)", "note": "The C has 4 Zr at 2.12 to 2.16 Å, 1 F at 2.61 Å and 2 O at 2.70 to 2.74 Å. The site of O that holds C is of kind 1 of 2, which has 4 Zr at 2.15 to 2.27 Å in the perfect crystal. The site of O that holds F is of kind 2 of 2, which has 3 Zr at 2.05 to 2.16 Å in the perfect crystal. With the hole in the reference the lowest empty level lies only 0.03 eV in r²SCAN and 0.03 eV in PBEsol above the highest filled one, at this k-point. So some charge may have fallen towards that hole, or another final state may lie close by, and this shift is less sure.", "r²SCAN": -11.71, "HSE06": -12.17, "PBEsol": -10.8}, {"member": "C_O–Ga_Zr(+1)", "note": "The C has 2 O at 1.43 to 1.44 Å, 1 Ga at 1.89 Å and 1 Zr at 2.40 Å. The empty site of O is of kind 2 of 2, which has 3 Zr at 2.05 to 2.16 Å in the perfect crystal. With the hole in the reference the lowest empty level lies only 0.04 eV in r²SCAN and 0.03 eV in PBEsol above the highest filled one, at this k-point, and the far atoms feel only part of the charge that they do of a hole in the perfect crystal (74% in PBEsol). So some charge may have fallen towards that hole, or another final state may lie close by, and this shift is less sure.", "r²SCAN": -6.71, "HSE06": -7.16, "PBEsol": -6.09}, {"member": "C_O–Ga_Zr(+3)", "note": "The C has 2 O at 1.28 Å and 1 Ga at 1.92 Å. The empty site of O is of kind 2 of 2, which has 3 Zr at 2.05 to 2.16 Å in the perfect crystal. With the hole the lowest empty level lies only 0.16 eV in r²SCAN and 0.10 eV in PBEsol above the highest filled one, at this k-point. So some charge may have fallen towards that hole, or another final state may lie close by, and this shift is less sure. With the hole in the reference the lowest empty level lies only 0.04 eV in r²SCAN and 0.03 eV in PBEsol above the highest filled one, at this k-point, and the far atoms feel only part of the charge that they do of a hole in the perfect crystal (74% in PBEsol). So some charge may have fallen towards that hole, or another final state may lie close by, and this shift is less sure.", "r²SCAN": -3.13, "HSE06": -3.21, "PBEsol": -2.91}, {"member": "C_O–Ga_Zr(-3)", "note": "The C has 1 Ga at 1.95 Å and 3 Zr at 2.18 to 2.21 Å. The site of O that holds C is of kind 1 of 2, which has 4 Zr at 2.15 to 2.27 Å in the perfect crystal. With the hole in the reference the lowest empty level lies only 0.04 eV in r²SCAN and 0.03 eV in PBEsol above the highest filled one, at this k-point, and the far atoms feel only part of the charge that they do of a hole in the perfect crystal (74% in PBEsol). So some charge may have fallen towards that hole, or another final state may lie close by, and this shift is less sure.", "r²SCAN": -11.79, "HSE06": -12.27, "PBEsol": -10.87}, {"member": "C_O–Ge_Zr(+2)", "note": "The C has 2 O at 1.28 to 1.29 Å and 1 Ge at 1.94 Å. The empty site of O is of kind 2 of 2, which has 3 Zr at 2.05 to 2.16 Å in the perfect crystal. With the hole in the reference the lowest empty level lies only 0.04 eV in r²SCAN and 0.03 eV in PBEsol above the highest filled one, at this k-point, and the far atoms feel only part of the charge that they do of a hole in the perfect crystal (74% in PBEsol). So some charge may have fallen towards that hole, or another final state may lie close by, and this shift is less sure.", "r²SCAN": -3.36, "HSE06": -3.46, "PBEsol": -3.12}, {"member": "C_O–Ge_Zr(-2)", "note": "The C has 1 Ge at 1.90 Å and 3 Zr at 2.24 to 2.31 Å. The site of O that holds C is of kind 1 of 2, which has 4 Zr at 2.15 to 2.27 Å in the perfect crystal. With the hole in the reference the lowest empty level lies only 0.04 eV in r²SCAN and 0.03 eV in PBEsol above the highest filled one, at this k-point, and the far atoms feel only part of the charge that they do of a hole in the perfect crystal (74% in PBEsol). So some charge may have fallen towards that hole, or another final state may lie close by, and this shift is less sure.", "r²SCAN": -11.06, "HSE06": -11.51, "PBEsol": -10.19}, {"member": "C_O–H_i(+1)", "note": "The C has 1 H at 1.09 Å, 1 O at 1.50 Å and 3 Zr at 2.20 to 2.83 Å. The empty site of O is of kind 2 of 2, which has 3 Zr at 2.05 to 2.16 Å in the perfect crystal. With the hole in the reference the lowest empty level lies only 0.03 eV in r²SCAN and 0.03 eV in PBEsol above the highest filled one, at this k-point. So some charge may have fallen towards that hole, or another final state may lie close by, and this shift is less sure.", "r²SCAN": -8.51, "HSE06": -8.94, "PBEsol": -7.89}, {"member": "C_O–H_i(+3)", "note": "The C has 1 H at 1.09 Å, 2 O at 1.44 to 1.46 Å and 3 Zr at 2.24 to 2.77 Å. The empty site of O is of kind 2 of 2, which has 3 Zr at 2.05 to 2.16 Å in the perfect crystal. With the hole in the reference the lowest empty level lies only 0.03 eV in r²SCAN and 0.03 eV in PBEsol above the highest filled one, at this k-point. So some charge may have fallen towards that hole, or another final state may lie close by, and this shift is less sure.", "r²SCAN": -5.21, "HSE06": -5.6, "PBEsol": -4.78}, {"member": "C_O–H_i(-1)", "note": "The C has 1 H at 1.10 Å, 4 Zr at 2.19 to 2.26 Å and 5 O at 2.67 to 2.80 Å. The site of O that holds C is of kind 1 of 2, which has 4 Zr at 2.15 to 2.27 Å in the perfect crystal. With the hole in the reference the lowest empty level lies only 0.03 eV in r²SCAN and 0.03 eV in PBEsol above the highest filled one, at this k-point. So some charge may have fallen towards that hole, or another final state may lie close by, and this shift is less sure.", "r²SCAN": -10.94, "HSE06": -11.39, "PBEsol": -10.14}, {"member": "C_O–La_Zr(+3)", "note": "The C has 2 O at 1.31 to 1.32 Å and 2 Zr at 2.47 to 2.62 Å. The empty site of O is of kind 2 of 2, which has 3 Zr at 2.05 to 2.16 Å in the perfect crystal. With the hole the lowest empty level lies only 0.11 eV in r²SCAN and 0.11 eV in PBEsol above the highest filled one, at this k-point. So some charge may have fallen towards that hole, or another final state may lie close by, and this shift is less sure. With the hole in the reference the lowest empty level lies only 0.03 eV in r²SCAN and 0.03 eV in PBEsol above the highest filled one, at this k-point. So some charge may have fallen towards that hole, or another final state may lie close by, and this shift is less sure.", "r²SCAN": -3.37, "HSE06": -3.35, "PBEsol": -3.11}, {"member": "C_O–La_Zr(-1)", "note": "The C has 1 O at 1.54 Å, 3 Zr at 2.10 to 2.37 Å and 1 La at 2.48 Å. The site of O that holds C is of kind 1 of 2, which has 4 Zr at 2.15 to 2.27 Å in the perfect crystal. With the hole in the reference the lowest empty level lies only 0.03 eV in r²SCAN and 0.03 eV in PBEsol above the highest filled one, at this k-point. So some charge may have fallen towards that hole, or another final state may lie close by, and this shift is less sure.", "r²SCAN": -9.58, "HSE06": -10.0, "PBEsol": -8.77}, {"member": "C_O–Mg_Zr(+2)", "note": "The C has 2 O at 1.31 to 1.34 Å, 1 Mg at 2.35 Å and 2 Zr at 2.43 to 2.65 Å. The empty site of O is of kind 2 of 2, which has 3 Zr at 2.05 to 2.16 Å in the perfect crystal. With the hole the lowest empty level lies only 0.14 eV in PBEsol above the highest filled one, at this k-point. So some charge may have fallen towards that hole, or another final state may lie close by, and this shift is less sure. With the hole in the reference the lowest empty level lies only 0.03 eV in r²SCAN and 0.03 eV in PBEsol above the highest filled one, at this k-point. So some charge may have fallen towards that hole, or another final state may lie close by, and this shift is less sure.", "r²SCAN": -3.64, "HSE06": -3.69, "PBEsol": -3.34}, {"member": "C_O–Mg_Zr(-2)", "note": "The C has 1 O at 1.54 Å and 3 Zr at 2.17 to 2.34 Å. The empty site of O is of kind 2 of 2, which has 3 Zr at 2.05 to 2.16 Å in the perfect crystal. With the hole in the reference the lowest empty level lies only 0.03 eV in r²SCAN and 0.03 eV in PBEsol above the highest filled one, at this k-point. So some charge may have fallen towards that hole, or another final state may lie close by, and this shift is less sure.", "r²SCAN": -9.96, "HSE06": -10.4, "PBEsol": -9.15}, {"member": "C_O–N_O(+1)", "note": "The C has 1 N at 1.28 Å and 4 Zr at 2.34 to 2.84 Å. The empty site of O is of kind 2 of 2, which has 3 Zr at 2.05 to 2.16 Å in the perfect crystal. The site of O that holds N is of kind 2 of 2, which has 3 Zr at 2.05 to 2.16 Å in the perfect crystal. With the hole in the reference the lowest empty level lies only 0.03 eV in r²SCAN and 0.03 eV in PBEsol above the highest filled one, at this k-point. So some charge may have fallen towards that hole, or another final state may lie close by, and this shift is less sure.", "r²SCAN": -7.77, "HSE06": -8.11, "PBEsol": -7.1}, {"member": "C_O–N_O(+3)", "note": "The C has 1 N at 1.18 Å and 2 Zr at 2.45 to 2.49 Å. The empty site of O is of kind 2 of 2, which has 3 Zr at 2.05 to 2.16 Å in the perfect crystal. The site of O that holds N is of kind 2 of 2, which has 3 Zr at 2.05 to 2.16 Å in the perfect crystal. With the hole in the reference the lowest empty level lies only 0.03 eV in r²SCAN and 0.03 eV in PBEsol above the highest filled one, at this k-point. So some charge may have fallen towards that hole, or another final state may lie close by, and this shift is less sure.", "r²SCAN": -5.07, "HSE06": -5.06, "PBEsol": -4.72}, {"member": "C_O–Nb_Zr(+3)", "note": "The C has 2 O at 1.49 to 1.50 Å, 1 Nb at 2.03 Å and 2 Zr at 2.41 to 2.81 Å. The empty site of O is of kind 2 of 2, which has 3 Zr at 2.05 to 2.16 Å in the perfect crystal. With the hole in the reference the lowest empty level lies only 0.03 eV in r²SCAN and 0.03 eV in PBEsol above the highest filled one, at this k-point. So some charge may have fallen towards that hole, or another final state may lie close by, and this shift is less sure.", "r²SCAN": -5.83, "HSE06": -6.1, "PBEsol": -5.31}, {"member": "C_O–Nb_Zr(-1)", "note": "The C has 1 Nb at 1.93 Å and 3 Zr at 2.20 to 2.28 Å. The site of O that holds C is of kind 1 of 2, which has 4 Zr at 2.15 to 2.27 Å in the perfect crystal. With the hole in the reference the lowest empty level lies only 0.03 eV in r²SCAN and 0.03 eV in PBEsol above the highest filled one, at this k-point. So some charge may have fallen towards that hole, or another final state may lie close by, and this shift is less sure.", "r²SCAN": -11.21, "HSE06": -11.61, "PBEsol": -10.35}, {"member": "C_O–Si_Zr(+2)", "note": "The C has 2 O at 1.43 to 1.47 Å, 1 Si at 1.85 Å and 1 Zr at 2.44 Å. The empty site of O is of kind 2 of 2, which has 3 Zr at 2.05 to 2.16 Å in the perfect crystal. With the hole in the reference the lowest empty level lies only 0.03 eV in r²SCAN and 0.03 eV in PBEsol above the highest filled one, at this k-point. So some charge may have fallen towards that hole, or another final state may lie close by, and this shift is less sure.", "r²SCAN": -6.41, "HSE06": -6.82, "PBEsol": -5.82}, {"member": "C_O–Si_Zr(-2)", "note": "The C has 1 Si at 1.81 Å and 3 Zr at 2.24 to 2.25 Å. The site of O that holds C is of kind 1 of 2, which has 4 Zr at 2.15 to 2.27 Å in the perfect crystal. With the hole in the reference the lowest empty level lies only 0.03 eV in r²SCAN and 0.03 eV in PBEsol above the highest filled one, at this k-point. So some charge may have fallen towards that hole, or another final state may lie close by, and this shift is less sure.", "r²SCAN": -11.5, "HSE06": -11.95, "PBEsol": -10.64}, {"member": "C_O–Sr_Zr(+2)", "note": "The C has 2 O at 1.31 to 1.32 Å and 2 Zr at 2.36 to 2.64 Å. The empty site of O is of kind 2 of 2, which has 3 Zr at 2.05 to 2.16 Å in the perfect crystal. With the hole in the reference the lowest empty level lies only 0.03 eV in r²SCAN and 0.03 eV in PBEsol above the highest filled one, at this k-point. So some charge may have fallen towards that hole, or another final state may lie close by, and this shift is less sure.", "r²SCAN": -3.8, "HSE06": -3.82, "PBEsol": -3.5}, {"member": "C_O–Sr_Zr(-2)", "note": "The C has 1 O at 1.55 Å, 3 Zr at 2.09 to 2.33 Å and 1 Sr at 2.54 Å. The site of O that holds C is of kind 1 of 2, which has 4 Zr at 2.15 to 2.27 Å in the perfect crystal. With the hole in the reference the lowest empty level lies only 0.03 eV in r²SCAN and 0.03 eV in PBEsol above the highest filled one, at this k-point. So some charge may have fallen towards that hole, or another final state may lie close by, and this shift is less sure.", "r²SCAN": -9.88, "HSE06": -10.33, "PBEsol": -9.07}, {"member": "C_O–Sr_Zr(0)", "note": "The C has 2 O at 1.46 to 1.57 Å, 3 Zr at 2.18 to 2.45 Å and 1 Sr at 2.76 Å. The empty site of O is of kind 2 of 2, which has 3 Zr at 2.05 to 2.16 Å in the perfect crystal. With the hole in the reference the lowest empty level lies only 0.03 eV in r²SCAN and 0.03 eV in PBEsol above the highest filled one, at this k-point. So some charge may have fallen towards that hole, or another final state may lie close by, and this shift is less sure.", "r²SCAN": -6.44, "HSE06": -6.77, "PBEsol": -5.79}, {"member": "C_O–Ta_Zr(-1)", "note": "The C has 1 Ta at 1.98 Å and 3 Zr at 2.18 to 2.24 Å. The site of O that holds C is of kind 1 of 2, which has 4 Zr at 2.15 to 2.27 Å in the perfect crystal. With the hole in the reference the lowest empty level lies only 0.03 eV in r²SCAN and 0.03 eV in PBEsol above the highest filled one, at this k-point. So some charge may have fallen towards that hole, or another final state may lie close by, and this shift is less sure.", "r²SCAN": -11.45, "HSE06": -11.88, "PBEsol": -10.57}, {"member": "C_O–Ti_Zr(+2)", "note": "The C has 2 O at 1.47 to 1.49 Å, 1 Ti at 1.98 Å and 2 Zr at 2.43 to 2.79 Å. The empty site of O is of kind 2 of 2, which has 3 Zr at 2.05 to 2.16 Å in the perfect crystal. With the hole in the reference the lowest empty level lies only 0.03 eV in r²SCAN and 0.03 eV in PBEsol above the highest filled one, at this k-point. So some charge may have fallen towards that hole, or another final state may lie close by, and this shift is less sure.", "r²SCAN": -6.34, "HSE06": -6.61, "PBEsol": -5.79}, {"member": "C_O–Ti_Zr(-2)", "note": "The C has 1 Ti at 1.90 Å and 3 Zr at 2.17 to 2.22 Å. The site of O that holds C is of kind 1 of 2, which has 4 Zr at 2.15 to 2.27 Å in the perfect crystal. With the hole in the reference the lowest empty level lies only 0.03 eV in r²SCAN and 0.03 eV in PBEsol above the highest filled one, at this k-point. So some charge may have fallen towards that hole, or another final state may lie close by, and this shift is less sure.", "r²SCAN": -11.56, "HSE06": -12.0, "PBEsol": -10.66}, {"member": "C_O–Y_Zr(+3)", "note": "The C has 2 O at 1.30 to 1.33 Å and 2 Zr at 2.45 to 2.62 Å. The empty site of O is of kind 2 of 2, which has 3 Zr at 2.05 to 2.16 Å in the perfect crystal. With the hole the lowest empty level lies only 0.08 eV in r²SCAN and 0.07 eV in PBEsol above the highest filled one, at this k-point, and the far atoms feel only part of the charge that they do of a hole in the perfect crystal (72% in r²SCAN and 66% in PBEsol). So some charge may have fallen towards that hole, or another final state may lie close by, and this shift is less sure. With the hole in the reference the lowest empty level lies only 0.03 eV in r²SCAN and 0.03 eV in PBEsol above the highest filled one, at this k-point. So some charge may have fallen towards that hole, or another final state may lie close by, and this shift is less sure.", "r²SCAN": -3.26, "HSE06": -3.23, "PBEsol": -3.01}, {"member": "C_O–Y_Zr(-1)", "note": "The C has 1 O at 1.57 Å, 3 Zr at 2.09 to 2.32 Å and 1 Y at 2.44 Å. The site of O that holds C is of kind 1 of 2, which has 4 Zr at 2.15 to 2.27 Å in the perfect crystal. With the hole in the reference the lowest empty level lies only 0.03 eV in r²SCAN and 0.03 eV in PBEsol above the highest filled one, at this k-point. So some charge may have fallen towards that hole, or another final state may lie close by, and this shift is less sure.", "r²SCAN": -9.61, "HSE06": -10.03, "PBEsol": -8.8}, {"member": "C_O–v_O(-2)", "note": "The C has 4 Zr at 2.11 to 2.18 Å and 2 O at 2.64 to 2.73 Å. The empty site of O is of kind 1 of 2, which has 4 Zr at 2.15 to 2.27 Å in the perfect crystal. The site of O that holds C is of kind 1 of 2, which has 4 Zr at 2.15 to 2.27 Å in the perfect crystal. With the hole in the reference the lowest empty level lies only 0.03 eV in r²SCAN and 0.03 eV in PBEsol above the highest filled one, at this k-point. So some charge may have fallen towards that hole, or another final state may lie close by, and this shift is less sure.", "r²SCAN": -11.93, "HSE06": -12.41, "PBEsol": -11.0}, {"member": "C_O–v_O(0)", "note": "The C has 4 Zr at 2.09 to 2.26 Å and 1 O at 2.71 Å. The empty site of O is of kind 2 of 2, which has 3 Zr at 2.05 to 2.16 Å in the perfect crystal. The site of O that holds C is of kind 1 of 2, which has 4 Zr at 2.15 to 2.27 Å in the perfect crystal. With the hole in the reference the lowest empty level lies only 0.03 eV in r²SCAN and 0.03 eV in PBEsol above the highest filled one, at this k-point. So some charge may have fallen towards that hole, or another final state may lie close by, and this shift is less sure.", "r²SCAN": -11.19, "HSE06": -11.63, "PBEsol": -10.32}, {"member": "C_i(+2)", "note": "The C has 2 O at 1.31 to 1.33 Å and 2 Zr at 2.37 to 2.64 Å. With the hole the lowest empty level lies only 0.15 eV in r²SCAN and 0.12 eV in PBEsol above the highest filled one, at this k-point. So some charge may have fallen towards that hole, or another final state may lie close by, and this shift is less sure. With the hole in the reference the lowest empty level lies only 0.03 eV in r²SCAN and 0.03 eV in PBEsol above the highest filled one, at this k-point. So some charge may have fallen towards that hole, or another final state may lie close by, and this shift is less sure.", "r²SCAN": -3.63, "HSE06": -3.61, "PBEsol": -3.35}], "agreement": {"margin": 0.1, "all methods": {"on_each_member's_sign": {"agree": 42, "disagree": 0}, "on_each_pair's_order": {"agree": 832, "disagree": 0, "too_close_to_tell": 29}}, "HSE06 against r²SCAN": {"on_each_member's_sign": {"agree": 42, "disagree": 0}, "on_each_pair's_order": {"agree": 837, "disagree": 0, "too_close_to_tell": 24}, "mean_difference": -0.324, "mean_absolute_difference_as_percent_of_the_mean_size": 4.0, "mean_absolute_difference_in_changes_between_members_as_percent_of_their_mean_size": 5.1}, "PBEsol against r²SCAN": {"on_each_member's_sign": {"agree": 42, "disagree": 0}, "on_each_pair's_order": {"agree": 835, "disagree": 0, "too_close_to_tell": 26}, "mean_difference": 0.653, "mean_absolute_difference_as_percent_of_the_mean_size": 8.0, "mean_absolute_difference_in_changes_between_members_as_percent_of_their_mean_size": 7.6}}}]}